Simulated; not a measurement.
{"property": "how strain changes a point defect's energies", "host": "zinc-blende BN", "formula": "BN", "defect": "an interstitial N", "symbol": "N_i", "method": "Plane-wave PAW DFT, in a supercell of 256 sites with one k-point away from Γ, Gaussian smearing of 0.01 eV and no symmetry, at 0 K and without vibrations, dispersion or spin–orbit coupling. Each charge starts from its own lowest site, structure and spin, which a search of many sites, rebonded shapes and random moves had found in r²SCAN and HSE06, without strain. HSE06 relaxed the atoms to 0.005 eV/Å without strain, and to 0.01 at each strain of the series. DD-r²SCAN and r²SCAN each moved the atoms again, without strain. Each method has its own lattice and elastic constants, and its cutoff's middle is 510 eV in HSE06, 570 eV in DD-r²SCAN and 570 eV in r²SCAN. DD-r²SCAN is a dielectric-dependent global hybrid on r²SCAN, whose 22.4% of exact exchange is the inverse of r²SCAN's optical permittivity. G₀W₀ gives only the slope of the host's gap, on r²SCAN's orbitals and lattice and among 6×6×6 k-points. Each relaxed cell was searched for lower electronic states, with an open shell's net spin held. A strained one starts from the unstrained structure and magnetic order, so another form may come lower under strain. Dipoles come from the stress less the perfect supercell's, averaged over the defect's own symmetry. Charged formation energies have Kumagai and Oba's correction, with r²SCAN's static permittivity and its slope in the strain. Their dipoles take the band edge's own slope, in place of the program's estimated offset.", "known_error": "Against measurements, and as a share of their mean size, HSE06 missed the volumes of 12 dopants in Si, Ge, GaAs and diamond by 20% on average, the pressure shifts of 16 levels in Si, Ge, GaAs and InP by 19%, and the traceless dipoles of 6 defects in Si and diamond by 26%, with every clear sign right. Most of those levels' shifts are largely the band's own. No other host was checked, and so no oxide or nitride.", "definitions": "Strain and stress are positive in tension. The conventional cell's a lies along x and its b in the plane of x and y, and tensors are listed as xx, yy, zz, yz, xz and xy. The elastic dipole is minus the formation energy's slope in the strain, with the atoms' chemical potentials fixed. The relaxation volume is that energy's slope in the pressure, where 1 Å³ is 6.24 meV/GPa. It's the crystal's change of volume at a fixed number of sites. An atom's listed neighbours are only its nearest, and may leave out bonds that are over about a tenth longer. A charged defect's values depend on where its electrons go, and have the Fermi level tied to the valence band's top unless they name the conduction band. Where a strain splits either edge, dipoles and slopes take its mean, while the series takes the highest valence state and the lowest conduction one. Under biaxial strain the crystal is a film on the named plane with a free face, and under uniaxial stress a bar along the named direction with free sides, both by linear elasticity. Slopes are for the printed orientation under each equivalent plane or direction. The series takes at each sign the one that lowers the energy most, as if the defect could turn. Each charge is oriented and turned by itself, so the difference of two charges' printed slopes needn't be a level's.", "notes": [], "host_crystal": {"space_group": "F-43m", "a_b_c_Å": {"HSE06": [3.596, 3.596, 3.596], "DD-r²SCAN": [3.592, 3.592, 3.592], "r²SCAN": [3.61, 3.61, 3.61]}, "volume_per_atom_Å3": {"HSE06": 5.81, "DD-r²SCAN": 5.79, "r²SCAN": 5.88}, "bulk_modulus_GPa": {"HSE06": 404, "DD-r²SCAN": 411, "r²SCAN": 390}, "elastic_constants_in_HSE06_GPa": {"C11": 841, "C12": 186, "C44": 482}, "band_gap_eV": {"HSE06": 5.8, "DD-r²SCAN": 6.7, "r²SCAN": 5.0}, "gap_under_pressure_meV_per_GPa": {"HSE06": 3.3, "DD-r²SCAN": 3.8, "r²SCAN": 3.3, "G₀W₀": 5.0}, "dipole_to_add_per_unit_charge_for_the_conduction_band_in_HSE06_eV": [1.3, 1.3, 1.3, 0.0, 0.0, 0.0]}, "states": [{"charge": 1, "net_spin_μB": 2, "structure_in_HSE06": {"point_group_within_0.04_Å": "-42m", "in_words": "One N has 1 N at 1.23 Å and 2 B at 1.48 Å, and lies 0.62 Å from a site of N, which in the perfect crystal has 4 neighbours at a mean 1.56 Å. A second has the same distances. The largest moments, in μB, are 0.66 on N and 0.66 on N.", "nearest_atoms_Å": ["N -0.62 0.00 0.00", "N 0.62 0.00 0.00", "B -1.12 0.99 -0.99", "B -1.12 -0.99 0.99", "B 1.12 0.99 0.99", "B 1.12 -0.99 -0.99"]}, "Bader_charges_and_volumes_in_HSE06": "N -0.91 e and 7.1 Å³; N -0.91 e and 7.1 Å³; the perfect host's B +2.24 e and 1.5 Å³; the perfect host's N -2.24 e and 10.1 Å³", "elastic_dipole_eV": {"HSE06": [41.2, 18.4, 18.4, 0.0, 0.0, 0.0], "DD-r²SCAN": [42.2, 18.7, 18.7, 0.0, 0.0, 0.0], "r²SCAN": [41.1, 18.2, 18.2, 0.0, 0.0, 0.0]}, "relaxation_volume_Å3": {"HSE06": 10.3, "DD-r²SCAN": 10.4, "r²SCAN": 10.6}, "relaxation_volume_with_the_Fermi_level_at_the_conduction_band_Å3": {"HSE06": 10.9, "DD-r²SCAN": 11.0, "r²SCAN": 11.1}, "slopes_of_the_formation_energy": {"meV_per_%_of_biaxial_strain": {"(0 0 1), (0 1 0)": {"HSE06": -515, "DD-r²SCAN": -529, "r²SCAN": -516}, "(1 0 0)": {"HSE06": -187, "DD-r²SCAN": -192, "r²SCAN": -190}}, "meV_per_%_of_strain_under_uniaxial_stress": {"[1 1 0], [1 -1 0], [1 0 -1], [1 0 1]": {"HSE06": -260, "DD-r²SCAN": -267, "r²SCAN": -260}, "[0 1 1], [0 1 -1]": {"HSE06": -94, "DD-r²SCAN": -97, "r²SCAN": -96}}}}, {"charge": 0, "net_spin_μB": 1, "structure_in_HSE06": {"point_group_within_0.04_Å": "222", "in_words": "One N has 1 N at 1.26 Å and 2 B at 1.44 Å, and lies 0.63 Å from a site of N, which in the perfect crystal has 4 neighbours at a mean 1.56 Å. A second has the same distances. The largest moments, in μB, are 0.33 on N and 0.33 on N.", "nearest_atoms_Å": ["N 0.00 0.00 -0.63", "N 0.00 0.00 0.63", "B -0.92 0.99 -1.12", "B 0.92 -0.99 -1.12", "B -0.92 -0.99 1.12", "B 0.92 0.99 1.12"]}, "Bader_charges_and_volumes_in_HSE06": "N -1.24 e and 7.4 Å³; N -1.24 e and 7.4 Å³", "elastic_dipole_eV": {"HSE06": [11.3, 23.1, 44.9, 0.0, 0.0, 0.0], "DD-r²SCAN": [11.4, 23.6, 45.9, 0.0, 0.0, 0.0], "r²SCAN": [11.2, 22.9, 44.9, 0.0, 0.0, 0.0]}, "relaxation_volume_Å3": {"HSE06": 10.5, "DD-r²SCAN": 10.5, "r²SCAN": 10.8}, "slopes_of_the_formation_energy": {"meV_per_%_of_biaxial_strain": {"(0 0 1)": {"HSE06": -146, "DD-r²SCAN": -152, "r²SCAN": -151}, "(0 1 0)": {"HSE06": -460, "DD-r²SCAN": -472, "r²SCAN": -463}, "(1 0 0)": {"HSE06": -630, "DD-r²SCAN": -646, "r²SCAN": -631}}, "meV_per_%_of_strain_under_uniaxial_stress": {"[1 1 0], [1 -1 0]": {"HSE06": -73, "DD-r²SCAN": -77, "r²SCAN": -76}, "[1 0 -1], [1 0 1]": {"HSE06": -232, "DD-r²SCAN": -238, "r²SCAN": -233}, "[0 1 1], [0 1 -1]": {"HSE06": -318, "DD-r²SCAN": -326, "r²SCAN": -317}}}}, {"charge": -1, "net_spin_μB": 0, "structure_in_HSE06": {"point_group_within_0.04_Å": "-42m", "in_words": "One N has 1 N at 1.30 Å and 2 B at 1.39 Å, and lies 0.65 Å from a site of N, which in the perfect crystal has 4 neighbours at a mean 1.56 Å. A second has the same distances.", "nearest_atoms_Å": ["N 0.00 -0.65 0.00", "N 0.00 0.65 0.00", "B -0.93 1.12 -0.93", "B -0.93 -1.12 0.93", "B 0.93 -1.12 -0.93", "B 0.93 1.12 0.93"]}, "Bader_charges_and_volumes_in_HSE06": "N -1.57 e and 7.8 Å³; N -1.57 e and 7.8 Å³", "elastic_dipole_eV": {"HSE06": [18.1, 49.9, 18.1, 0.0, 0.0, 0.0], "DD-r²SCAN": [18.6, 51.1, 18.6, 0.0, 0.0, 0.0], "r²SCAN": [18.0, 49.9, 18.0, 0.0, 0.0, 0.0]}, "relaxation_volume_Å3": {"HSE06": 11.4, "DD-r²SCAN": 11.5, "r²SCAN": 11.7}, "relaxation_volume_with_the_Fermi_level_at_the_conduction_band_Å3": {"HSE06": 10.8, "DD-r²SCAN": 10.9, "r²SCAN": 11.2}, "slopes_of_the_formation_energy": {"meV_per_%_of_biaxial_strain": {"(0 0 1), (1 0 0)": {"HSE06": -600, "DD-r²SCAN": -617, "r²SCAN": -602}, "(0 1 0)": {"HSE06": -142, "DD-r²SCAN": -151, "r²SCAN": -148}}, "meV_per_%_of_strain_under_uniaxial_stress": {"[1 1 0], [1 -1 0], [0 1 1], [0 1 -1]": {"HSE06": -303, "DD-r²SCAN": -311, "r²SCAN": -303}, "[1 0 -1], [1 0 1]": {"HSE06": -72, "DD-r²SCAN": -76, "r²SCAN": -75}}}}], "levels": [{"transition": "(+1/0)", "above_the_valence_band_eV": {"HSE06": 1.76, "DD-r²SCAN": 2.3, "r²SCAN": 1.31}, "growth_of_its_distance_from_the_valence_band_meV_per_GPa": {"HSE06": 1, "DD-r²SCAN": 1, "r²SCAN": 1}, "growth_of_its_distance_from_the_conduction_band_meV_per_GPa": {"HSE06": 2, "DD-r²SCAN": 3, "r²SCAN": 2}}, {"transition": "(0/-1)", "above_the_valence_band_eV": {"HSE06": 3.37, "DD-r²SCAN": 3.76, "r²SCAN": 2.81}, "growth_of_its_distance_from_the_valence_band_meV_per_GPa": {"HSE06": 6, "DD-r²SCAN": 6, "r²SCAN": 6}, "growth_of_its_distance_from_the_conduction_band_meV_per_GPa": {"HSE06": -2, "DD-r²SCAN": -2, "r²SCAN": -3}}], "agreement_of_the_methods": "Each of the defect's volumes and slopes has 3 methods. Of the 20 that aren't close to zero, they agree on every sign, and their range is a median 3% of the largest size. They agree on the order of the charges' volumes.", "series_in_HSE06": {"hydrostatic_pressure": {"volume_change_%": [-1.5, 0.0, 1.5], "pressure_GPa": [6.24, 0.0, -5.89], "band_gap_eV": [5.824, 5.805, 5.784], "charge_+1": {"change_in_formation_energy_meV": [396, 0, -385], "the_same_at_the_conduction_band_meV": [415, 0, -406], "mean_distance_from_N_to_its_1_nearest_N_Å": [1.23, 1.233, 1.236]}, "charge_0": {"change_in_formation_energy_meV": [402, 0, -391], "mean_distance_from_N_to_its_1_nearest_N_Å": [1.257, 1.26, 1.263]}, "charge_-1": {"change_in_formation_energy_meV": [436, 0, -426], "mean_distance_from_N_to_its_1_nearest_N_Å": [1.298, 1.302, 1.306]}, "(+1/0)_above_the_valence_band_eV": [1.768, 1.762, 1.756], "(0/-1)_above_the_valence_band_eV": [3.402, 3.368, 3.333]}, "biaxial_strain_on_(0 0 1)_unless_another_is_named": {"strain_%": [-2.0, -1.0, 0.0, 1.0, 2.0], "stress_GPa": [-20.32, -9.8, 0.0, 9.12, 17.6], "volume_change_per_unit_strain": 1.56, "band_gap_eV": [5.566, 5.687, 5.805, 5.522, 5.257], "rise_of_the_valence_top_beyond_its_mean_slope_meV": [110, 52, 0, 95, 186], "what_spin–orbit_coupling_would_add_to_that_rise_meV": [-1, -1, 0, -8, -7], "charge_+1": {"plane": ["(1 0 0)", "(1 0 0)", null, "(0 0 1)", "(0 0 1)"], "change_in_formation_energy_meV": [480, 238, 0, -412, -815], "the_same_at_the_conduction_band_meV": [241, 120, 0, -695, -1363], "mean_distance_from_N_to_its_1_nearest_N_Å": [1.228, 1.231, 1.233, 1.236, 1.24]}, "charge_0": {"plane": ["(0 0 1)", "(0 0 1)", null, "(1 0 0)", "(1 0 0)"], "change_in_formation_energy_meV": [289, 145, 0, -620, -1219], "mean_distance_from_N_to_its_1_nearest_N_Å": [1.252, 1.256, 1.26, 1.263, 1.265]}, "charge_-1": {"plane": ["(0 1 0)", "(0 1 0)", null, "(0 0 1)", "(0 0 1)"], "change_in_formation_energy_meV": [169, 89, 0, -687, -1352], "mean_distance_from_N_to_its_1_nearest_N_Å": [1.292, 1.297, 1.302, 1.305, 1.309]}, "(+1/0)_above_the_valence_band_eV": [1.571, 1.669, 1.762, 1.555, 1.358], "(0/-1)_above_the_valence_band_eV": [3.248, 3.312, 3.368, 3.301, 3.235]}, "uniaxial_stress_along_[1 1 0]_unless_another_is_named": {"strain_%": [-1.0, 0.0, 1.0], "stress_GPa": [-9.84, 0.0, 9.25], "volume_change_per_unit_strain": 0.79, "band_gap_eV": [5.718, 5.805, 5.655], "rise_of_the_valence_top_beyond_its_mean_slope_meV": [53, 0, 47], "what_spin–orbit_coupling_would_add_to_that_rise_meV": [-7, 0, -7], "charge_+1": {"direction": ["[0 1 1]", null, "[1 1 0]"], "change_in_formation_energy_meV": [147, 0, -212], "the_same_at_the_conduction_band_meV": [61, 0, -362], "mean_distance_from_N_to_its_1_nearest_N_Å": [1.232, 1.233, 1.235]}, "charge_0": {"direction": ["[1 1 0]", null, "[0 1 1]"], "change_in_formation_energy_meV": [73, 0, -315], "mean_distance_from_N_to_its_1_nearest_N_Å": [1.258, 1.26, 1.261]}, "charge_-1": {"direction": ["[1 0 -1]", null, "[1 1 0]"], "change_in_formation_energy_meV": [18, 0, -350], "mean_distance_from_N_to_its_1_nearest_N_Å": [1.299, 1.302, 1.304]}, "(+1/0)_above_the_valence_band_eV": [1.687, 1.762, 1.659], "(0/-1)_above_the_valence_band_eV": [3.313, 3.368, 3.333]}}, "run_times": ["HSE06 relaxation and search for lower states of the perfect supercell, in the DFT code (256 atoms): 29 s on one H200.", "HSE06 relaxation and search for lower states, in the DFT code, 3 runs (257 atoms): 26 to 33 s each on one H200.", "HSE06 relaxations and searches for lower states under strain of the perfect supercell, in the DFT code (256 atoms): 44 s on one H100.", "HSE06 relaxations and searches for lower states under strain of the perfect supercell, in the DFT code, 6 runs (256 atoms): 43 to 103 s each on one H200.", "HSE06 relaxations and searches for lower states under strain, in the DFT code, 3 runs (257 atoms): 138 to 218 s each on one H200.", "DD-r²SCAN relaxation and search for lower states of the perfect supercell, in the DFT code (256 atoms): 29 s on one H200.", "DD-r²SCAN relaxation and search for lower states, in the DFT code, 3 runs (257 atoms): 31 to 62 s each on one H200.", "r²SCAN relaxation and search for lower states of the perfect supercell, in the DFT code (256 atoms): 100 s on 8 vCPUs (AMD EPYC).", "r²SCAN relaxation and search for lower states, in the DFT code, 3 runs (257 atoms): 164 to 297 s each on 8 vCPUs (AMD EPYC, Intel Xeon)."]}